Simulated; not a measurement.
{"subject": "a clean grain boundary", "material": "TiC (rock salt)", "boundary": "Σ59 (7-13)[11-2] symmetric tilt boundary", "method": "Plane-wave PAW DFT in our DFT code, at 0 K, without vibrations or spin–orbit coupling. The cell is a periodic bicrystal of 84 atoms, with two equivalent boundaries about 12 Å apart. r²SCAN relaxed its atoms (to 0.01 eV/Å, from a shaken start in place of the program's test for saddles) and its third vector, with the other two held at r²SCAN's bulk lattice. The boundary's energy is the bicrystal's excess over the perfect crystal, on the same k-points in the plane. The work of separation is the energy to part one boundary into two faces in 2 times its repeat, so it has no plastic work and no larger reconstruction. The faces are as the cut leaves them, and may keep part of the boundary. They may also be rough, or rebuild within that repeat as they relax. r²SCAN relaxed the faces on a coarser mesh, and their energy is on one as fine as the bicrystal's. The values in PBEsol and RPBE are single points on r²SCAN's structures, scaled evenly to each method's own bulk volume. The bicrystal's mesh has 88 k-points, a Gaussian smearing of 0.15 eV is extrapolated to none, and the smooth cutoff's middle is 450 eV in r²SCAN, 450 eV in PBEsol and 450 eV in RPBE. The search for lower electronic states was on for these energies.", "search": "Potentials only proposed the structures. 1,345 trials, many with annealing, varied the grains' slide and the boundary's number of atoms, in repeats of up to 2 coincidence cells, at the crystal's own composition. Most ran on the learned potential NEP89, and the learned potential PET-MAD ranked the best. The first two searches, which were independent, ended on the same energy. r²SCAN relaxed 4 candidates, and this is the lowest that ended soundly, or the simplest within 0.003 J/m² plus 0.7% of it. The cut is the weakest that the potential found in 634 trials, in the boundary's own repeat and a larger one. It tried flat and wavy cuts, and others from annealing which side each atom goes to, on a fitted count of broken bonds.", "lab_check": "Our energies of conducting compounds' boundaries have no lab check, as we found no usable measurement.", "our_tests": "These are of samples from all our crystals. Of 62 boundaries searched again, about three times as long and from other seeds, 4 fell by 3 to 5% in energy and no other by over 1%. In 30, grains 1.7 times as thick changed the energy by 1.3% on average (at most 6.5%), and the excess volume by 0.03 Å (10% of its mean). Relaxing 13 again, with no symmetry and the program's own tolerances and test for saddles, left 12 within 0.5%, while one grain of the other transformed. On six, VASP's r²SCAN was within 3% of our DFT code's in the work of separation, and in the energy within 4%, or 0.003 J/m² for a twin of 0.02.", "doubts": ["Its work of separation is an upper bound, as a larger repeat or a further search may find a weaker cut."], "geometry": {"relation": "The upper grain is the lower one turned by 180° about the boundary's normal.", "disorientation_deg": 46.0, "lower_grain's_directions": {"x": "[11-2]", "y": "[-1 17 8]"}, "r²SCAN_lattice_constants_A": [4.328, 4.328, 4.328], "in_series": ["symmetric tilt about [11-2], at 85.1° (the tilt angle, which is 0° on (1-10))"]}, "boundary_energy_J_m2": {"r²SCAN": 2.437, "PBEsol": 2.382, "RPBE": 2.102}, "work_of_separation_J_m2": {"r²SCAN": 2.75, "PBEsol": 2.98, "RPBE": 2.12}, "agreement": "The methods agree on the sign of the boundary's energy, and span 14% of r²SCAN's value. The methods agree on the sign of the work of separation, and span 31% of r²SCAN's value.", "r²SCAN_plain_faces": {"about": "r²SCAN relaxed the perfect crystal's slab, 14 Å thick or more and in its smallest repeat, at the flat cut on this plane that the potential found weakest. Where the grains' planes differ, it's the mean of their two slabs. They weren't rebuilt, and here lie well above the faces that the boundary's own cut leaves. The work to those faces is the work of that cleaving less the boundary's energy.", "work_of_cleaving_the_perfect_crystal_J_m2": 6.5, "work_of_separation_to_those_faces_J_m2": 4.07}, "r²SCAN_form": {"about": "A bond joins unlike atoms within 2.7 Å, so any between like atoms go uncounted. An atom is disturbed if its nearest shells, of twelve or more atoms, lie, as a root mean square, over a tenth of the shortest bond from their places in either grain. A hole's radius is the distance from its middle to the nearest nucleus. Counts are for one boundary.", "excess_volume_A3_per_A2": 0.31, "repeat_in_coincidence_cells": 1, "repeat's_area_A2": 36.0, "the_boundary's_plane_is": "a mirror", "disturbed_atoms_per_nm2": 52.8, "net_bonds_missing_per_nm2": 13.9, "bonds_cut_in_separation_per_nm2": 25.0, "shortest_distances_A": {"bicrystal": {"C–C": 1.38, "C–Ti": 1.98, "Ti–Ti": 2.51}, "bulk": {"C–C": 3.06, "C–Ti": 2.16, "Ti–Ti": 3.06}}, "roomiest_hole's_radius_A": {"bicrystal": 2.03, "bulk": 1.87}}, "r²SCAN_sites": {"about": "The 12 most disturbed of the boundary's unlike sites, and then the bulk's.", "columns": ["element", "height_over_the_boundary_A", "in_each_repeat", "bonds", "shortest_bond_A", "mean_bond_A", "voronoi_volume_A3"], "rows": [["C", 0.0, 1, 3, 2.18, 2.2, 8.3], ["Ti", 0.0, 1, 4, 2.0, 2.07, 12.2], ["C", 0.0, 1, 6, 2.11, 2.34, 12.5], ["Ti", 0.0, 1, 7, 2.16, 2.31, 12.7], ["C", 0.0, 1, 6, 2.0, 2.23, 10.8], ["Ti", 1.26, 2, 6, 1.98, 2.18, 10.5], ["C", 1.29, 2, 5, 2.15, 2.21, 9.1], ["Ti", 1.61, 2, 5, 2.08, 2.18, 12.1], ["C", 1.84, 2, 6, 2.08, 2.15, 9.9], ["C", 2.27, 2, 6, 2.08, 2.22, 11.0], ["Ti", 2.15, 2, 6, 2.12, 2.2, 10.5], ["Ti", 2.8, 2, 5, 2.04, 2.13, 11.1], ["Ti", "bulk", null, 6, 2.16, 2.16, 10.1], ["C", "bulk", null, 6, 2.16, 2.16, 10.1]]}, "r²SCAN_other_forms": [{"repeat_in_coincidence_cells": 2, "boundary_energy_J_m2": 2.651, "excess_volume_A3_per_A2": 0.25}, {"repeat_in_coincidence_cells": 1, "boundary_energy_J_m2": 2.652, "excess_volume_A3_per_A2": 0.26}], "r²SCAN_structure": {"about": "The relaxed bicrystal, in Cartesian Å. One boundary lies at z = 12.14, and the other at about 0.", "cell": [[5.3, 0.0, 0.0], [0.883, 6.785, 0.0], [0.0, 0.0, 24.282]], "atoms": ["C 3.02 3.16 0.00", "C 5.64 3.85 0.00", "C 4.63 6.61 0.00", "Ti 1.21 5.66 0.00", "Ti 4.82 1.85 0.00", "Ti 3.97 4.67 1.26", "C 3.11 2.68 1.29", "Ti 2.19 0.72 1.61", "C 2.19 5.58 1.84", "Ti 1.28 3.60 2.15", "C 0.45 1.64 2.27", "Ti 5.80 6.52 2.80", "C 4.88 4.54 3.01", "Ti 3.98 2.56 3.26", "C 3.10 0.63 3.48", "Ti 3.10 5.46 3.88", "C 2.20 3.50 4.08", "Ti 1.33 1.57 4.40", "C 1.32 6.39 4.66", "Ti 5.75 4.41 4.97", "C 4.86 2.47 5.21", "Ti 3.98 0.52 5.52", "C 3.98 5.35 5.81", "Ti 3.09 3.39 6.07", "C 2.21 1.44 6.33", "Ti 2.21 6.26 6.62", "C 1.32 4.32 6.93", "Ti 0.43 2.37 7.17", "C 4.86 0.39 7.48", "Ti 4.85 5.22 7.74", "C 3.98 3.29 8.06", "Ti 3.08 1.32 8.26", "C 3.09 6.16 8.66", "Ti 2.20 4.23 8.88", "C 1.30 2.25 9.13", "Ti 0.38 0.27 9.34", "C 5.73 5.14 9.87", "Ti 4.90 3.18 9.99", "C 4.00 1.20 10.30", "Ti 3.99 6.06 10.53", "C 3.07 4.10 10.85", "Ti 2.21 2.11 10.88", "C 3.16 3.62 12.14", "C 0.55 2.93 12.14", "C 1.55 0.17 12.14", "Ti 4.98 1.13 12.14", "Ti 1.37 4.93 12.14", "Ti 2.21 2.11 13.40", "C 3.07 4.10 13.44", "Ti 3.99 6.06 13.75", "C 4.00 1.20 13.98", "Ti 4.90 3.18 14.30", "C 5.73 5.14 14.41", "Ti 0.38 0.27 14.94", "C 1.30 2.25 15.15", "Ti 2.20 4.23 15.40", "C 3.09 6.16 15.62", "Ti 3.08 1.32 16.02", "C 3.98 3.29 16.23", "Ti 4.85 5.22 16.54", "C 4.86 0.39 16.80", "Ti 0.43 2.37 17.11", "C 1.32 4.32 17.35", "Ti 2.21 6.26 17.66", "C 2.21 1.44 17.95", "Ti 3.09 3.39 18.21", "C 3.98 5.35 18.48", "Ti 3.98 0.52 18.76", "C 4.86 2.47 19.07", "Ti 5.75 4.41 19.31", "C 1.32 6.39 19.62", "Ti 1.33 1.57 19.88", "C 2.20 3.50 20.20", "Ti 3.10 5.46 20.40", "C 3.10 0.63 20.80", "Ti 3.98 2.56 21.02", "C 4.88 4.54 21.27", "Ti 5.80 6.52 21.48", "C 0.45 1.64 22.01", "Ti 1.28 3.60 22.13", "C 2.19 5.58 22.44", "Ti 2.19 0.72 22.67", "C 3.11 2.68 22.99", "Ti 3.97 4.67 23.03"]}, "notes_on_the_results": {"doubts": ["In r²SCAN, PBEsol and RPBE the cleaved cell is spin-polarised."]}, "run_times": ["search for the boundary's low forms, on the learned potential NEP89 (in LAMMPS) and the learned potential PET-MAD, 2 runs: 868 to 918 s each on 16 vCPUs (AMD EPYC).", "r²SCAN relaxation of the bulk, in our DFT code (2 atoms): 14 s on 16 vCPUs (AMD EPYC).", "r²SCAN relaxation of one form of the boundary, with single points of it and of the perfect crystal, in our DFT code, 3 runs (84 atoms): 325 to 596 s each on 16 vCPUs (Intel Xeon).", "r²SCAN relaxation of one form of the boundary, with single points of it and of the perfect crystal, in our DFT code (168 atoms): 2,424 s on 32 vCPUs (Intel Xeon).", "r²SCAN single points of the bicrystal and the perfect crystal, in our DFT code, 3 runs (84 to 168 atoms): 31 to 71 s each on one H100.", "search for the weakest cut, on the learned potential PET-MAD, 2 runs (84 to 168 atoms): 101 to 148 s each on 16 vCPUs (AMD EPYC, Intel Xeon).", "r²SCAN relaxation and single point of the cleaved cell, in our DFT code, 3 runs (50 to 168 atoms): 28 to 258 s each on one H100.", "search for the weakest cut, by annealing on broken bonds and then on the learned potential PET-MAD, 2 runs (84 to 168 atoms): 130 to 305 s each on 16 vCPUs (Intel Xeon).", "PBEsol relaxation of the bulk, in our DFT code (2 atoms): 14 s on 16 vCPUs (AMD EPYC).", "PBEsol single points of the bicrystal and the perfect crystal, in our DFT code (84 atoms): 32 s on one H100.", "PBEsol single point of the cleaved cell, in our DFT code (168 atoms): 84 s on one H100.", "RPBE relaxation of the bulk, in our DFT code (2 atoms): 12 s on 16 vCPUs (AMD EPYC).", "RPBE single points of the bicrystal and the perfect crystal, in our DFT code (84 atoms): 21 s on one H100.", "RPBE single point of the cleaved cell, in our DFT code (168 atoms): 74 s on one H100.", "search for the perfect crystal's weakest flat cut, on the learned potential PET-MAD (50 atoms): 23 s on 8 vCPUs (AMD EPYC)."]}